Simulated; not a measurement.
{"series": "Adsorption of ammonia and the primary amines, RNH2, on amorphous Si₃N₄ with 4.3 NH₂ and 4.3 NH per nm², beyond DFT", "what_changes": "the group R", "about": "These values are gathered from the members' own records, and the series may have further members that aren't given here. A pair of members is compared in the methods that have both. The methods disagree on it if two put it in opposite orders, each by more than any stated margin, and it's otherwise too close to tell if one is within that margin. Signs are counted likewise. A percentage is null where the mean size is within the margin. Agreement between methods doesn't show that they're right.", "quantities": [{"quantity": "adsorption energy, in eV", "methods_and_checks": ["Plane-wave PAW DFT, with one adsorbate in a periodic slab's cell. A learned potential proposed the poses, r²SCAN+rVV10 relaxed the best, and the other functionals took its lowest structure, which they relaxed again on metals and left as it was elsewhere, so another form may be lower in them. Each value is for the lowest structure found in which the adsorbate stays whole, counted from the clean slab and the free adsorbate, and is negative for binding. A member that reacted in every start, or in effect in its lowest structure, is missing. Reactions weren't searched for and no barrier was calculated, so a member with no remark on a lower product may be only metastable too. Members can also differ in their cell, as each one's coverage shows, and unlike surfaces in their slab's thickness and in how fully they're ended. The methods beyond DFT are single points on r²SCAN+rVV10's structures. The RPA takes the whole slab and PBEsol's orbitals, and rSE adds renormalised single excitations. A CCSD(T)-corrected value is RPA+rSE's on the slab, or failing that r²SCAN+rVV10's, plus CCSD(T)'s difference from it on a capped cluster."], "members": [{"member": "NH3", "note": "0.9 per nm²; N bonded to the surface's Si at 2.05 Å, hydrogen-bonded; counted from a metastable form of the clean slab; in r²SCAN+rVV10 its class is unchecked against measurements; in CCSD(T) its class is unchecked against measurements", "CCSD(T)-corrected": -0.5, "RPA+rSE": -0.59, "RPA": -0.44, "r²SCAN+rVV10": -0.61, "rev-vdW-DF2": -0.54, "RPBE-D3": -0.53, "HSE06-D3": -0.57, "ωB97M-V": -0.54}, {"member": "aniline", "note": "0.9 per nm²; hydrogen-bonded; counted from a metastable form of the clean slab; in r²SCAN+rVV10 its class is unchecked against measurements; in CCSD(T) its class is unchecked against measurements", "CCSD(T)-corrected": -0.8, "RPA+rSE": -0.84, "RPA": -0.68, "r²SCAN+rVV10": -0.89, "rev-vdW-DF2": -0.81, "RPBE-D3": -0.92, "HSE06-D3": -0.97, "ωB97M-V": -0.92}], "agreement": {"margin": 0.05, "all methods": {"on_each_member's_sign": {"agree": 2, "disagree": 0}, "on_each_pair's_order": {"agree": 1, "disagree": 0}}, "RPA+rSE against CCSD(T)-corrected": {"on_each_member's_sign": {"agree": 2, "disagree": 0}, "on_each_pair's_order": {"agree": 1, "disagree": 0}, "mean_difference": -0.065, "mean_absolute_difference_as_percent_of_the_mean_size": 10.0, "mean_absolute_difference_in_changes_between_members_as_percent_of_their_mean_size": 16.7}, "RPA against CCSD(T)-corrected": {"on_each_member's_sign": {"agree": 2, "disagree": 0}, "on_each_pair's_order": {"agree": 1, "disagree": 0}, "mean_difference": 0.09, "mean_absolute_difference_as_percent_of_the_mean_size": 13.8, "mean_absolute_difference_in_changes_between_members_as_percent_of_their_mean_size": 20.0}, "r²SCAN+rVV10 against CCSD(T)-corrected": {"on_each_member's_sign": {"agree": 2, "disagree": 0}, "on_each_pair's_order": {"agree": 1, "disagree": 0}, "mean_difference": -0.1, "mean_absolute_difference_as_percent_of_the_mean_size": 15.4, "mean_absolute_difference_in_changes_between_members_as_percent_of_their_mean_size": 6.7}, "rev-vdW-DF2 against CCSD(T)-corrected": {"on_each_member's_sign": {"agree": 2, "disagree": 0}, "on_each_pair's_order": {"agree": 1, "disagree": 0}, "mean_difference": -0.025, "mean_absolute_difference_as_percent_of_the_mean_size": 3.8, "mean_absolute_difference_in_changes_between_members_as_percent_of_their_mean_size": 10.0}, "RPBE-D3 against CCSD(T)-corrected": {"on_each_member's_sign": {"agree": 2, "disagree": 0}, "on_each_pair's_order": {"agree": 1, "disagree": 0}, "mean_difference": -0.075, "mean_absolute_difference_as_percent_of_the_mean_size": 11.5, "mean_absolute_difference_in_changes_between_members_as_percent_of_their_mean_size": 30.0}, "HSE06-D3 against CCSD(T)-corrected": {"on_each_member's_sign": {"agree": 2, "disagree": 0}, "on_each_pair's_order": {"agree": 1, "disagree": 0}, "mean_difference": -0.12, "mean_absolute_difference_as_percent_of_the_mean_size": 18.5, "mean_absolute_difference_in_changes_between_members_as_percent_of_their_mean_size": 33.3}, "ωB97M-V against CCSD(T)-corrected": {"on_each_member's_sign": {"agree": 2, "disagree": 0}, "on_each_pair's_order": {"agree": 1, "disagree": 0}, "mean_difference": -0.08, "mean_absolute_difference_as_percent_of_the_mean_size": 12.3, "mean_absolute_difference_in_changes_between_members_as_percent_of_their_mean_size": 26.7}}}]}